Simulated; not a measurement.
{"formula": "Cs2Zn3Se4", "space_group": "Ibam", "property": "effective masses", "method": {"name": "r²SCAN+rVV10 without spin–orbit coupling or phonons, as the bare bands' conductivity masses, averaged over each edge's carriers at 300 K", "program": "The DFT code and BoltzTraP2 26.3.1", "known_error": "In our tests against HSE06 with spin–orbit coupling, r²SCAN's mean masses were 8% off for the electrons of 12 semiconductors and 13% off for the holes of nine, which were mostly too light."}, "notes": ["A carrier's mass is the harmonic mean over directions.", "The distance to the next band is the least at one k-point, among the states within 0.1 eV of the edge.", "The remaining notes are on the crystal's structure and ground state.", "The gap in r²SCAN+rVV10 is typically 20 to 30% too narrow, by our tests."], "values": {"electron_mass_mₑ": 0.23, "electron_density_of_states_mass_mₑ": 0.22, "effective_density_of_conduction_states_at_300_K_per_cm3": 2.6e+18, "conduction_bottom_at": "Γ", "distance_to_the_next_conduction_band_eV": 0.49, "hole_mass_mₑ": 1.8, "hole_masses_by_direction_mₑ": {"along b": 1.6, "along a": 1.6, "along c": 2.4}, "hole_density_of_states_mass_mₑ": 2.7, "effective_density_of_valence_states_at_300_K_per_cm3": 1.1e+20, "valence_top_at": "Γ", "distance_to_the_next_valence_band_eV": 0.0}, "structure": {"cell": {"a": 6, "b": 11.759, "c": 14.313}, "sites": [["Cs", "8j", 0.2314, 0.3795, 0], ["Zn", "4a", 0, 0, 0.25], ["Zn", "8g", 0, 0.2714, 0.25], ["Se", "16k", 0.2237, 0.1318, 0.1528]], "relaxed_in": "r²SCAN+rVV10", "starting_structure": "a guess, made by putting other elements into another crystal's structure, and relaxing or resizing it with learned potentials"}, "ground_state": {"method": "r²SCAN+rVV10", "program": "dft", "energy_above_hull_meV_per_atom": 0, "magnetic_order": "none"}, "run_times": {"this_property": ["r²SCAN+rVV10 single point with band energies, 6 runs (18 atoms, 24 k-points): from 11 s (bands at 30 k-points) to 96 s (bands at 320 k-points) on 16 vCPUs, summing to 5.4 min.", "BoltzTraP2, band interpolation and Boltzmann transport (18 atoms, 7 bands, 485 irreducible k-points): 19 s on 4 vCPUs (AMD EPYC).", "Together these used 88 vCPU-minutes."]}}